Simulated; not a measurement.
{"formula": "HfMnIn5", "space_group": "P4/mmm", "property": "magnetocrystalline anisotropy and orbital moments", "method": {"name": "r²SCAN with spin–orbit coupling, in the projected form, by second variation, summed by tetrahedra", "program": "dft", "known_error": "On 20 ferromagnetic metals in our tests, given their measured structures and orders, it had the measured easy direction for 16 and the anisotropy constant within a factor of two for 10, but another order can reverse its sign. r²SCAN has no unique form for spins that can tilt. On 60 random magnets with small cells, in the DFT code but with smearing, older PAW data and coarser k-meshes, the spin–orbit part in its multicollinear form, which we trust less, differed from the projected form's by a median of 21%, and had the other sign for 6. In the projected form, second variation came within 10% of self-consistent runs for 56 of the 58 of those that had both."}, "notes": ["In the calculated order, spins are opposed in all of the Mn–Mn pairs at 4.61 Å and in none at 6.52 Å. The real crystal's pattern can be another.", "With so heavy an element, second variation can be a third off a self-consistent result.", "The anisotropy is for 0 K, and includes the dipolar energy. We haven't tested the orbital moments against measurements.", "The remaining notes are on the crystal's structure and ground state.", "r²SCAN can give a metal moments that are too large, or that the real one lacks, and can choose the wrong order."], "values": {"anisotropy_constant_MJ_per_m3": -1.87, "anisotropy_energy_meV_per_magnetic_atom": -1.8, "easy_plane_at_right_angles_to": "c", "direction_is_clear_of_the_k_point_error": true, "orbital_moments_μB": {"spins along c": {"Mn": 0.012}, "spins along a": {"Mn": 0.04}}}, "structure": {"cell": {"a": 4.614, "c": 7.288}, "sites": [["Hf", "1a", 0, 0, 0], ["Mn", "1b", 0, 0, 0.5], ["In", "1c", 0.5, 0.5, 0], ["In", "4i", 0, 0.5, 0.2923]], "relaxed_in": "r²SCAN", "starting_structure": "a guess, made by putting other elements into a known structure and scaling its cell"}, "ground_state": {"method": "r²SCAN", "program": "dft", "energy_above_hull_meV_per_atom": 73, "magnetic_order": "antiferromagnetic"}, "notes_on_the_results": {"notes": ["Spin–orbit coupling is added to the collinear state by second variation. In r²SCAN the spin moments within atomic spheres are Mn ±3.52 μB.", "The spins lie in the plane at right angles to c. Along c they cost 1.81 meV per magnetic atom more, so K = −1.87 MJ/m³, to within about 0.03 from the k-points and how they are summed.", "In meV per magnetic atom, the energy along a less that along c is made of −1.82 from spin–orbit coupling in second variation with smearing, −0.01 from removing the smearing and +0.01 from the dipolar fields between the atoms (without a sample's shape). Half the change in each element's spin–orbit energy is Hf −1.01, Mn −0.29, In −0.67. That splits what two elements cause together equally between them, and would add up to the first part if second order were exact.", "Orbital moments are means over a site's atoms, projected on orthogonalised (Löwdin) atomic orbitals, in second variation, and positive where parallel to the atom's spin.", "The dipolar part is summed over the spin density of the run without spin–orbit coupling. It leaves out each atom's field on itself, taking an atom to be all the points that lie nearest to it. With touching spheres as the atoms, it would be +0.02 meV per magnetic atom, in place of +0.01.", "In its projected form, r²SCAN sees the spin density only along the direction that is being tested, so a tilt of the spins away from that direction has no exchange field.", "The finest k-mesh has 1,176 points. The directions' energies are summed on it by tetrahedra, which have no smearing but converge more slowly with the k-mesh. The density, the spin and orbital moments and the elements' shares have a Gaussian smearing of 0.1 eV. The PAW data and the cutoff, of 528 eV, are the defaults of the DFT code."]}, "run_times": {"this_property": ["r²SCAN single point (14 atoms, 147 k-points, spin-polarised): 49 s on 4 vCPUs (Intel Xeon).", "NumPy and SciPy, dipolar sum over the spin density: 18 s on 4 vCPUs (Intel Xeon).", "r²SCAN single point with force-theorem magnetic anisotropy, continued from the converged state (14 atoms, 147 k-points, 1,176-point k-mesh for the non-self-consistent bands, spin-polarised): 6.8 min on 4 vCPUs (Intel Xeon).", "Together these used 32 vCPU-minutes."]}}